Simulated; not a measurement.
{"series": "Substitutional Pt at the basal ⟨a⟩ edge dislocation in hcp elements", "what_changes": "the host", "about": "These values are gathered from the members' own records, and the series may have further members that aren't given here. A pair of members is compared in the methods that have both. The methods disagree on it if two put it in opposite orders, each by more than any stated margin, and it's otherwise too close to tell if one is within that margin. Signs are counted likewise. A percentage is null where the mean size is within the margin. Agreement between methods doesn't show that they're right.", "quantities": [{"quantity": "the binding energy at the best place found, in eV (positive for attraction)", "methods_and_checks": ["Plane-wave PAW DFT, on periodic arrays of dislocations 1 to 4 nm apart. PBEsol relaxed the structures, or RPBE those of Fe, Co and Ni, and the other methods are single points. This kind of calculation narrowly missed its check against measurements. r²SCAN gave 9 of 13 bindings within a factor of 1.5 (median error 18%), while H in Al, N in Fe, O in Ta and Ag in Al were 36 to 70% too weak. Differences between like cases had 13 of 16 signs right, but a median error of 53%, where 50% was allowed. That covers only the hosts Al, Fe, Ni, Cu, Ag, Ta and W."], "members": [{"member": "Co", "note": "Its record lists doubts.", "r²SCAN": 0.15}, {"member": "Ru"}]}]}